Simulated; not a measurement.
{"series": "Guests in TiN, between the sites", "what_changes": "the guest", "about": "These values are gathered from the members' own records, and the series may have further members that aren't given here. A pair of members is compared in the methods that have both. The methods disagree on it if two put it in opposite orders, each by more than any stated margin, and it's otherwise too close to tell if one is within that margin. Signs are counted likewise. A percentage is null where the mean size is within the margin. Agreement between methods doesn't show that they're right.", "quantities": [{"quantity": "the solution energy from the guest's element, in eV", "methods_and_checks": ["Calculated in the DFT code at 0 K, at r²SCAN's structures, which began from a learned potential's search. The other methods are single points. These solution energies haven't been checked against measurements."], "members": [{"member": "Li", "r²SCAN": 4.13, "PBEsol": 4.1, "RPBE": 4.02, "optB86b-vdW": 4.01}, {"member": "Be", "r²SCAN": 4.03, "PBEsol": 3.76, "RPBE": 3.65, "optB86b-vdW": 3.7}, {"member": "Na", "r²SCAN": 9.87, "PBEsol": 10.1, "RPBE": 9.76, "optB86b-vdW": 9.8}, {"member": "Al", "r²SCAN": 8.18, "PBEsol": 8.15, "RPBE": 7.68, "optB86b-vdW": 7.88}, {"member": "Si", "r²SCAN": 8.39, "PBEsol": 7.98, "RPBE": 7.71, "optB86b-vdW": 8.02}, {"member": "V", "r²SCAN": 8.1, "PBEsol": 7.94, "RPBE": 7.6, "optB86b-vdW": 7.79}, {"member": "Cr", "r²SCAN": 7.95, "PBEsol": 7.52, "RPBE": 7.21, "optB86b-vdW": 7.39}, {"member": "Mn", "r²SCAN": 7.26, "PBEsol": 6.69, "RPBE": 6.48, "optB86b-vdW": 6.59}, {"member": "Fe", "r²SCAN": 6.98, "PBEsol": 6.37, "RPBE": 6.27, "optB86b-vdW": 6.31}, {"member": "Co", "r²SCAN": 6.16, "PBEsol": 5.92, "RPBE": 5.77, "optB86b-vdW": 5.87}, {"member": "Ni", "r²SCAN": 6.12, "PBEsol": 6.07, "RPBE": 5.89, "optB86b-vdW": 6.04}, {"member": "Cu", "r²SCAN": 7.73, "PBEsol": 7.67, "RPBE": 7.45, "optB86b-vdW": 7.64}, {"member": "Zn", "r²SCAN": 9.28, "PBEsol": 9.19, "RPBE": 8.94, "optB86b-vdW": 9.14}, {"member": "Ga", "r²SCAN": 10.55, "PBEsol": 10.36, "RPBE": 10.04, "optB86b-vdW": 10.32}, {"member": "Nb", "note": "In its lowest form the guest has taken a host atom's site, and pushed that atom out.", "r²SCAN": 10.4, "PBEsol": 10.03, "RPBE": 9.66, "optB86b-vdW": 9.88}, {"member": "Mo", "r²SCAN": 10.74, "PBEsol": 10.6, "RPBE": 9.92, "optB86b-vdW": 10.38}, {"member": "Ru", "r²SCAN": 9.6, "PBEsol": 9.65, "RPBE": 8.94, "optB86b-vdW": 9.46}, {"member": "Rh", "r²SCAN": 9.43, "PBEsol": 9.55, "RPBE": 8.82, "optB86b-vdW": 9.37}, {"member": "Pd", "r²SCAN": 10.18, "PBEsol": 10.26, "RPBE": 9.58, "optB86b-vdW": 10.1}, {"member": "Ag", "r²SCAN": 12.66, "PBEsol": 12.56, "RPBE": 11.97, "optB86b-vdW": 12.42}, {"member": "Cd", "r²SCAN": 14.32, "PBEsol": 14.24, "RPBE": 13.65, "optB86b-vdW": 14.05}, {"member": "In", "note": "In its lowest form the guest has taken a host atom's site, and pushed that atom out.", "r²SCAN": 14.57, "PBEsol": 14.58, "RPBE": 14.01, "optB86b-vdW": 14.38}, {"member": "Sn", "note": "In its lowest form the guest has taken a host atom's site, and pushed that atom out.", "r²SCAN": 15.27, "PBEsol": 14.73, "RPBE": 14.12, "optB86b-vdW": 14.63}, {"member": "Sb", "note": "In its lowest form the guest has taken a host atom's site, and pushed that atom out.", "r²SCAN": 14.74, "PBEsol": 14.23, "RPBE": 13.58, "optB86b-vdW": 14.14}, {"member": "Ta", "note": "In its lowest form the guest has taken a host atom's site, and pushed that atom out.", "r²SCAN": 10.47, "PBEsol": 10.05, "RPBE": 9.73, "optB86b-vdW": 9.92}, {"member": "W", "r²SCAN": 11.76, "PBEsol": 11.59, "RPBE": 10.87, "optB86b-vdW": 11.34}, {"member": "Re", "r²SCAN": 11.11, "PBEsol": 11.08, "RPBE": 10.33, "optB86b-vdW": 10.85}, {"member": "Os", "r²SCAN": 11.06, "PBEsol": 11.05, "RPBE": 10.27, "optB86b-vdW": 10.83}, {"member": "Ir", "r²SCAN": 10.85, "PBEsol": 10.92, "RPBE": 10.08, "optB86b-vdW": 10.7}, {"member": "Pt", "note": "In its lowest form the guest has taken a host atom's site, and pushed that atom out.", "r²SCAN": 11.06, "PBEsol": 11.05, "RPBE": 10.22, "optB86b-vdW": 10.81}, {"member": "Au", "note": "In its lowest form the guest has taken a host atom's site, and pushed that atom out.", "r²SCAN": 12.39, "PBEsol": 12.11, "RPBE": 11.42, "optB86b-vdW": 11.94}], "agreement": {"margin": 0.05, "PBEsol against r²SCAN": {"on_each_member's_sign": {"agree": 31, "disagree": 0}, "on_each_pair's_order": {"agree": 451, "disagree": 6, "too_close_to_tell": 8}, "mean_difference": -0.169, "mean_absolute_difference_as_percent_of_the_mean_size": 2.1, "mean_absolute_difference_in_changes_between_members_as_percent_of_their_mean_size": 7.7}, "RPBE against r²SCAN": {"on_each_member's_sign": {"agree": 31, "disagree": 0}, "on_each_pair's_order": {"agree": 450, "disagree": 7, "too_close_to_tell": 8}, "mean_difference": -0.635, "mean_absolute_difference_as_percent_of_the_mean_size": 6.5, "mean_absolute_difference_in_changes_between_members_as_percent_of_their_mean_size": 9.0}, "optB86b-vdW against r²SCAN": {"on_each_member's_sign": {"agree": 31, "disagree": 0}, "on_each_pair's_order": {"agree": 456, "disagree": 4, "too_close_to_tell": 5}, "mean_difference": -0.311, "mean_absolute_difference_as_percent_of_the_mean_size": 3.2, "mean_absolute_difference_in_changes_between_members_as_percent_of_their_mean_size": 6.7}}}, {"quantity": "the migration barrier as an interstitial, along the easiest direction, in eV", "methods_and_checks": ["Calculated in the DFT code at 0 K, at r²SCAN's structures, which began from a learned potential's search. The other methods are single points. Interstitials' barriers in compounds haven't been checked against measurements."], "members": [{"member": "Li", "r²SCAN": 1.63, "PBEsol": 1.66, "RPBE": 1.5, "optB86b-vdW": 1.63}, {"member": "Be", "r²SCAN": 1.95, "PBEsol": 2.04, "RPBE": 1.86, "optB86b-vdW": 1.95}, {"member": "Na", "r²SCAN": 0.75, "PBEsol": 0.75, "RPBE": 0.63, "optB86b-vdW": 0.74}, {"member": "Al", "r²SCAN": 1.89, "PBEsol": 1.89, "RPBE": 1.75, "optB86b-vdW": 1.85}, {"member": "Si", "r²SCAN": 2.35, "PBEsol": 2.32, "RPBE": 2.19, "optB86b-vdW": 2.26}, {"member": "V", "r²SCAN": 0.32, "PBEsol": 0.32, "RPBE": 0.32, "optB86b-vdW": 0.31}, {"member": "Cr", "r²SCAN": 0.62, "PBEsol": 0.55, "RPBE": 0.6, "optB86b-vdW": 0.56}, {"member": "Mn", "r²SCAN": 0.74, "PBEsol": 0.72, "RPBE": 0.72, "optB86b-vdW": 0.7}, {"member": "Fe", "r²SCAN": 0.79, "PBEsol": 0.75, "RPBE": 0.69, "optB86b-vdW": 0.72}, {"member": "Co", "r²SCAN": 1.13, "PBEsol": 1.12, "RPBE": 1.01, "optB86b-vdW": 1.06}, {"member": "Ni", "r²SCAN": 1.22, "PBEsol": 1.27, "RPBE": 1.1, "optB86b-vdW": 1.19}, {"member": "Cu", "r²SCAN": 1.2, "PBEsol": 1.27, "RPBE": 1.08, "optB86b-vdW": 1.18}, {"member": "Zn", "r²SCAN": 1.31, "PBEsol": 1.35, "RPBE": 1.18, "optB86b-vdW": 1.27}, {"member": "Ga", "r²SCAN": 1.4, "PBEsol": 1.43, "RPBE": 1.26, "optB86b-vdW": 1.33}, {"member": "Nb", "note": "In its lowest form the guest has taken a host atom's site, and pushed that atom out. Its own record lists a doubt.", "r²SCAN": 1.96, "PBEsol": 2.15, "RPBE": 1.78, "optB86b-vdW": 2.04}, {"member": "Mo", "r²SCAN": 1.26, "PBEsol": 1.23, "RPBE": 1.16, "optB86b-vdW": 1.21}, {"member": "Ru", "r²SCAN": 0.67, "PBEsol": 0.71, "RPBE": 0.68, "optB86b-vdW": 0.67}, {"member": "Rh", "r²SCAN": 0.49, "PBEsol": 0.54, "RPBE": 0.51, "optB86b-vdW": 0.5}, {"member": "Pd", "r²SCAN": 0.57, "PBEsol": 0.53, "RPBE": 0.53, "optB86b-vdW": 0.5}, {"member": "Ag", "r²SCAN": 0.61, "PBEsol": 0.61, "RPBE": 0.57, "optB86b-vdW": 0.57}, {"member": "Cd", "r²SCAN": 0.51, "PBEsol": 0.55, "RPBE": 0.5, "optB86b-vdW": 0.5}, {"member": "In", "note": "In its lowest form the guest has taken a host atom's site, and pushed that atom out.", "r²SCAN": 1.55, "PBEsol": 1.43, "RPBE": 1.31, "optB86b-vdW": 1.41}, {"member": "Sn", "note": "In its lowest form the guest has taken a host atom's site, and pushed that atom out.", "r²SCAN": 1.75, "PBEsol": 2.08, "RPBE": 1.79, "optB86b-vdW": 1.94}, {"member": "Sb", "note": "In its lowest form the guest has taken a host atom's site, and pushed that atom out.", "r²SCAN": 2.61, "PBEsol": 2.8, "RPBE": 2.42, "optB86b-vdW": 2.64}, {"member": "Ta", "note": "In its lowest form the guest has taken a host atom's site, and pushed that atom out. Its own record lists a doubt.", "r²SCAN": 2.45, "PBEsol": 2.66, "RPBE": 2.23, "optB86b-vdW": 2.53}, {"member": "W", "r²SCAN": 1.34, "PBEsol": 1.32, "RPBE": 1.24, "optB86b-vdW": 1.3}, {"member": "Re", "r²SCAN": 1.25, "PBEsol": 1.35, "RPBE": 1.22, "optB86b-vdW": 1.28}, {"member": "Os", "r²SCAN": 0.89, "PBEsol": 0.94, "RPBE": 0.9, "optB86b-vdW": 0.89}, {"member": "Ir", "r²SCAN": 0.53, "PBEsol": 0.64, "RPBE": 0.55, "optB86b-vdW": 0.57}, {"member": "Pt", "note": "In its lowest form the guest has taken a host atom's site, and pushed that atom out.", "r²SCAN": 0.57, "PBEsol": 0.67, "RPBE": 0.63, "optB86b-vdW": 0.68}, {"member": "Au", "note": "In its lowest form the guest has taken a host atom's site, and pushed that atom out.", "r²SCAN": 1.44, "PBEsol": 1.64, "RPBE": 1.53, "optB86b-vdW": 1.61}], "agreement": {"margin": 0.05, "all methods": {"on_each_member's_sign": {"agree": 31, "disagree": 0}, "on_each_pair's_order": {"agree": 412, "disagree": 4, "too_close_to_tell": 49}}, "PBEsol against r²SCAN": {"on_each_member's_sign": {"agree": 31, "disagree": 0}, "on_each_pair's_order": {"agree": 420, "disagree": 3, "too_close_to_tell": 42}, "mean_difference": 0.0497, "mean_absolute_difference_as_percent_of_the_mean_size": 6.1, "mean_absolute_difference_in_changes_between_members_as_percent_of_their_mean_size": 14.5}, "RPBE against r²SCAN": {"on_each_member's_sign": {"agree": 31, "disagree": 0}, "on_each_pair's_order": {"agree": 420, "disagree": 1, "too_close_to_tell": 44}, "mean_difference": -0.0745, "mean_absolute_difference_as_percent_of_the_mean_size": 7.4, "mean_absolute_difference_in_changes_between_members_as_percent_of_their_mean_size": 13.7}, "optB86b-vdW against r²SCAN": {"on_each_member's_sign": {"agree": 31, "disagree": 0}, "on_each_pair's_order": {"agree": 423, "disagree": 2, "too_close_to_tell": 40}, "mean_difference": -0.00516, "mean_absolute_difference_as_percent_of_the_mean_size": 4.3, "mean_absolute_difference_in_changes_between_members_as_percent_of_their_mean_size": 10.8}}}]}